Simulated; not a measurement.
{"material": "F-43m GaP(110) on F-43m ZnS(110)", "family": "junctions of semiconductors and insulators", "design": {"substrate": "ZnS", "film": "GaP", "fit": 1}, "method": "One abrupt interface between two stoichiometric slabs in vacuum, at 0 K, with the film strained to the substrate. Indices are on the axes of each space group's standard setting. Each crystal was relaxed beforehand in r²SCAN+rVV10 in VASP. The learned potential PET-MAD ranked its faces and endings, and with D3 chose the arrangement, and but for magnetic metals and some other magnets set the film's thinning and inner displacements and each slab's far face, which DFT holds as they are. r²SCAN+rVV10 in our DFT code (PAW, 480 eV, dipole correction) relaxed up to 6 Å on each side of the interface, and the same atoms of each slab alone, for up to three pairs of endings. The values are those of the pair with the highest work of separation less the cost of its two cuts, which is the potential's less what the bare slabs gain in DFT. Band edges are those of the unstrained bulk crystals in HSE06, plus any spin–orbit shift from r²SCAN in VASP, lined up by the atoms' potentials in each slab's middle, and followed to the interface along any field there.", "check_against_measurements": {"summary": "The valence offsets were compared with published measurements on 103 pairs, whatever face was measured, and the conduction offsets on 40, many of them derived from measured gaps. They were 0.91 and 0.93 eV off (root mean square). Half of the valence offsets were within 0.38 eV, but 19 missed by over 1 eV, and the worst by 3.9 eV. Sorted afterwards, those with a face that is said to be made neutral by a partly filled plane, or with a warning of a field, did no better than predicting no change, and those with a gap of over 6 eV were about 1.2 eV off. The work and the dipole are unchecked. About a fifth of the library was added after this comparison: most of its magnets, ordered alloys and semimetals, every crystal of over 24 atoms, and those with Pr, Nd or a noble gas.", "properties": {"valence offset": {"bar": "missed, with a mean error in a change of 0.92 eV, against a bar of 0.35 and 1.76 for predicting no change", "least_change_taken_as_resolved": "0.95 eV"}, "conduction offset": {"bar": "missed, with a mean error in a change of 0.70 eV, against a bar of 0.35 and 1.42 for predicting no change", "least_change_taken_as_resolved": "0.95 eV"}}}, "known_limit": "Our DFT code often warns that a k-mesh, which is shifted off Γ, lacks the crystal's symmetry. For 107 bulk crystals with that warning, the HSE06 gaps were within 0.1 eV of VASP's. Its effect on the slabs is untested.", "warnings": ["Nothing tests how far the two crystals would react in time, or whether this interface could be grown. Other faces, endings or oxygen contents can give very different values."], "substrate": {"formula": "ZnS", "space_group": "F-43m", "lattice_lengths_A": [5.37, 5.37, 5.37], "face": "(110)", "cells_in_the_ending": 1, "outer_planes_before_relaxing": "ZnS, ZnS at 1.9 Å", "on_the_relaxed_bare_face": "each element's outermost atom lies at a depth of 0.0 Å for S and 0.6 Å for Zn", "hse06_gap_eV": 3.4, "r2scan_rvv10_gap_without_spin_orbit_coupling_eV": 2.7, "spin_orbit_coupling_included": true, "bare_ionisation_energy_eV": 6.79, "bare_electron_affinity_eV": 3.39}, "film": {"formula": "GaP", "space_group": "F-43m", "lattice_lengths_A": [5.434, 5.434, 5.434], "face": "(110)", "cells_in_the_ending": 1, "outer_planes_before_relaxing": "GaP, GaP at 1.9 Å", "on_the_relaxed_bare_face": "each element's outermost atom lies at a depth of 0.0 Å for P and 0.6 Å for Ga", "note": "The lattice lengths are the unstrained crystal's, and the bare levels the strained film's.", "hse06_gap_eV": 2.21, "r2scan_rvv10_gap_without_spin_orbit_coupling_eV": 1.79, "spin_orbit_coupling_included": true, "bare_ionisation_energy_eV": 5.71, "bare_electron_affinity_eV": 3.49}, "fit": "1 cell of GaP(110) on 1 of ZnS(110), with [1-10] along [1-10], in 20.4 Å² and 40 atoms; the film is strained by −1.2% and −1.2% in the plane and +0.8% along its normal", "values": {"valence_offset_eV": 1.13, "conduction_offset_eV": -0.06, "work_of_separation_J_per_m2": 1.67, "shortest_distance_across_A": 2.32, "interface_dipole_eV": 0.04, "alignment": "between types I and II, as the two conduction edges are nearly level"}, "standard_errors": {}, "definitions": {"valence_offset_eV": "The film's valence edge less the substrate's.", "conduction_offset_eV": "The film's conduction edge less the substrate's.", "work_of_separation_J_per_m2": "The energy to part the interface into two relaxed slabs, with the film still strained.", "shortest_distance_across_A": "The shortest distance between an atom of the substrate and one of the film.", "interface_dipole_eV": "How far joining raises the film's levels against the substrate's, from where a common vacuum level puts them."}, "search": ["the learned potential PET-MAD, with D3's dispersion, relaxed 32 placings, and has a work of separation of 1.65 J/m² for this one", "ZnS ends, before relaxing and in one cell of its face, in ZnS, ZnS at 1.9 Å", "GaP ends, before relaxing and in one cell of its face, in GaP, GaP at 1.9 Å"], "other_endings": [], "bonding": "shortest distance across 2.32 Å (P–Zn, the film's atom first); contacts within 1.17 times their covalent radii and 0.7 Å of both atoms' shortest: P–Zn 4.9 per nm² at 2.32 Å, Ga–S 4.9 per nm² at 2.35 Å", "structure": {"cell_A": [[3.798, 0.0, 0.0], [0.0, 5.37, 0.0], [0.0, 0.0, 50.4]], "symbols": "Zn S Zn S Zn S Zn S Zn S Zn S Zn S Zn S Zn S Zn S Ga P Ga P Ga P Ga P Ga P Ga P Ga P Ga P Ga P Ga P", "substrate_atoms": 20, "positions_from_the_learned_potential_A": [[1.9, 3.07, 7.4], [3.8, 4.12, 6.84], [0.0, 5.37, 8.78], [1.9, 1.34, 8.88], [1.9, 2.7, 10.78], [0.0, 4.05, 10.73], [3.8, 5.37, 12.65], [1.9, 1.34, 12.65], [1.9, 2.69, 14.55], [3.8, 4.03, 14.55], [0.0, 0.0, 16.45], [1.9, 1.34, 16.45], [1.9, 2.69, 18.35], [0.0, 4.03, 18.35], [0.0, 0.0, 20.24], [1.9, 1.34, 20.26], [1.9, 2.7, 22.14], [0.0, 4.03, 22.13], [0.0, 5.29, 24.09], [1.9, 1.31, 24.03], [0.0, 0.21, 42.95], [1.9, 1.35, 43.56], [1.91, 2.51, 41.49], [0.01, 3.87, 41.39], [0.0, 5.21, 39.45], [1.9, 1.2, 39.5], [1.9, 2.51, 37.55], [0.0, 3.86, 37.55], [0.0, 5.19, 35.61], [1.9, 1.18, 35.61], [1.9, 2.51, 33.67], [0.0, 3.86, 33.67], [0.0, 5.19, 31.74], [1.9, 1.18, 31.74], [1.9, 2.51, 29.81], [0.0, 3.86, 29.81], [0.01, 5.19, 27.89], [1.91, 1.17, 27.88], [1.91, 2.58, 26.01], [0.01, 3.91, 25.94]], "relaxed_positions_A": [[1.9, 3.07, 7.4], [3.8, 4.12, 6.84], [0.0, 5.37, 8.78], [1.9, 1.34, 8.88], [1.9, 2.7, 10.78], [0.0, 4.05, 10.73], [3.8, 5.37, 12.65], [1.9, 1.34, 12.65], [1.9, 2.69, 14.55], [3.8, 4.03, 14.55], [0.0, 0.0, 16.45], [1.9, 1.34, 16.45], [1.9, 2.69, 18.35], [0.0, 4.03, 18.35], [0.0, 0.01, 20.24], [1.9, 1.34, 20.25], [1.9, 2.7, 22.15], [0.0, 4.03, 22.13], [0.0, 5.3, 24.09], [1.9, 1.31, 24.03], [0.01, 0.21, 42.99], [1.91, 1.35, 43.6], [1.91, 2.51, 41.52], [0.01, 3.87, 41.42], [0.01, 5.21, 39.48], [1.91, 1.21, 39.53], [1.9, 2.51, 37.58], [0.01, 3.87, 37.58], [0.0, 5.2, 35.64], [1.9, 1.18, 35.64], [1.9, 2.51, 33.7], [0.01, 3.87, 33.7], [0.0, 5.2, 31.77], [1.9, 1.18, 31.77], [1.9, 2.51, 29.83], [0.0, 3.87, 29.83], [0.01, 5.19, 27.9], [1.9, 1.18, 27.89], [1.9, 2.58, 26.01], [0.01, 3.91, 25.94]], "largest_force_eV_per_A": 0.02}, "run_times": ["structure search with the learned potential PET-MAD and D3 (40 atoms): 81 s on 16 vCPUs (AMD EPYC).", "r²SCAN+rVV10 potentials and edges of a bulk crystal in our DFT code, 2 runs (2 atoms): 3 to 4 s each on 16 vCPUs (AMD EPYC).", "HSE06 band edges of a bulk crystal in our DFT code, 2 runs (2 atoms): 8 to 9 s each on 16 vCPUs (Intel Xeon).", "r²SCAN+rVV10 relaxation of a slab in our DFT code, 3 runs (20 to 40 atoms): 16 to 130 s each on 16 vCPUs (AMD EPYC, Intel Xeon).", "r²SCAN+rVV10 single point of a slab in our DFT code, 3 runs (20 to 40 atoms): 8 to 89 s each on 16 vCPUs (AMD EPYC, Intel Xeon)."]}